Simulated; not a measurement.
{"formula": "ZnP2N4", "space_group": "R-3", "property": "Bader charges", "method": {"name": "r²SCAN, with Bader's analysis of the density", "program": "our DFT code", "known_error": "In our tests on over 100 crystals, our DFT code's and VASP's mean charges of an element differed by 0.01 e in the median, and by about 0.3 e at most, in perchlorates, where our DFT code's match a calculation with all the electrons."}, "notes": ["A Bader charge is not an oxidation state: in a salt it's usually smaller, and in an alloy it also counts how the atoms share the space.", "Our own script averages the atoms' charges, and gives any maximum of the density on a bond between two like atoms of a non-metal or metalloid to those atoms.", "The remaining notes are on the crystal's structure and ground state.", "The gap in r²SCAN is typically 20 to 30% too narrow, by our tests."], "values": {"mean_charges_e": {"Zn": 1.24, "P": 3.66, "N": -2.14}, "mean_basin_volumes_Å3": {"Zn": 9.9, "P": 3.3, "N": 14.3}}, "structure": {"cell": {"a": 13.271, "c": 8.724}, "sites": [["Zn", "18f", 0.0179, 0.2123, 0.2548], ["P", "18f", 0.004, 0.2024, 0.9173], ["P", "18f", 0.0223, 0.2147, 0.584], ["N", "18f", 0.0031, 0.6509, 0.7524], ["N", "18f", 0.0613, 0.194, 0.7537], ["N", "18f", 0.0886, 0.2122, 0.0568], ["N", "18f", 0.1069, 0.2172, 0.4462]], "relaxed_in": "r²SCAN", "starting_structure": "a guess, made by putting other elements into another crystal's structure, and relaxing or resizing it with learned potentials"}, "ground_state": {"method": "r²SCAN", "program": "our DFT code", "energy_above_hull_meV_per_atom": 0, "magnetic_order": "none"}, "run_times": {"this_property": ["Our DFT code, r²SCAN single point with Bader charges (42 atoms, 5×5×5 k-mesh): 31 s on 16 vCPUs (AMD EPYC)."]}}